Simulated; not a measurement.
{"series": "Wet etching by F⁻, with 4 further water molecules: Si–NHSiH₃, with OH or F on the centre", "what_changes": "the number of F groups on the centre", "about": "These values are gathered from the members' own records, and the series may have further members that aren't given here. A pair of members is compared in the methods that have both. The methods disagree on it if two put it in opposite orders, each by more than any stated margin, and it's otherwise too close to tell if one is within that margin. Signs are counted likewise. A percentage is null where the mean size is within the margin. Agreement between methods doesn't show that they're right.", "quantities": [{"quantity": "the free-energy barrier at 25 °C, in kJ/mol, as the largest rise from the separate reactants, their complex or an intermediate", "methods_and_checks": ["Each cluster is a free molecule, whose name gives the bond that breaks after a dash, or as atoms 1 and 2 of its SMILES, and one step's rate isn't a film's etch rate. The functionals' values are def2-TZVPD single points by PySCF 2.15.1, in SMD water unless another continuum is named, on B3LYP-D4's structures, which a learned potential proposed, and with B3LYP-D4's vibrations. Any CCSD(T) is Psi4 1.11's DLPNO, with MP2's correction to the basis limit and ωB97M-V's solvation. The separate reactants are the cluster alone, and the etchant with its waters, each at 1 mol/L but for water, which is pure. Every method's barrier is along the path whose top is the lowest found by ωB97M-V, though it may start from a minimum beside that path, and every method's highest free energy is on that same path, which needn't be the lowest by the other methods. These calculations missed their check against measurements. ωB97M-V's barriers are 13 kJ/mol (17%) off on average for molecules in water, and order 49 of 53 clearly different pairs rightly, but its differences are about as far off as the measured ones are large. Against films' etch rates it's 27 kJ/mol (30%) off for Si, Ge and their compounds, and 44 (54%) too low for metals' oxides. It orders only 24 of 35 clear pairs of films rightly, and wrongly makes nitride faster than silica in dilute HF, and Ge slower than Si in H₂O₂."], "members": [{"member": "Si(OH)₃–NHSiH₃", "note": "Associative.", "ωB97M-V": 76.2, "PBE0-D3(BJ)": 70.4, "r²SCAN-D4": 57.6, "LC-ωPBE-D3(BJ)": 80.4, "ωB97M-V in C-PCM": 67.7}, {"member": "SiF₃–NHSiH₃", "note": "Associative.", "ωB97M-V": 45.8, "PBE0-D3(BJ)": 40.5, "r²SCAN-D4": 34.9, "LC-ωPBE-D3(BJ)": 42.8, "CCSD(T)": 52.5, "ωB97M-V in C-PCM": 41.0}], "agreement": {"margin": 4.0, "all methods": {"on_each_member's_sign": {"agree": 2, "disagree": 0}, "on_each_pair's_order": {"agree": 1, "disagree": 0}}, "PBE0-D3(BJ) against ωB97M-V": {"on_each_member's_sign": {"agree": 2, "disagree": 0}, "on_each_pair's_order": {"agree": 1, "disagree": 0}, "mean_difference": -5.55, "mean_absolute_difference_as_percent_of_the_mean_size": 9.1, "mean_absolute_difference_in_changes_between_members_as_percent_of_their_mean_size": 1.6}, "r²SCAN-D4 against ωB97M-V": {"on_each_member's_sign": {"agree": 2, "disagree": 0}, "on_each_pair's_order": {"agree": 1, "disagree": 0}, "mean_difference": -14.8, "mean_absolute_difference_as_percent_of_the_mean_size": 24.2, "mean_absolute_difference_in_changes_between_members_as_percent_of_their_mean_size": 25.3}, "LC-ωPBE-D3(BJ) against ωB97M-V": {"on_each_member's_sign": {"agree": 2, "disagree": 0}, "on_each_pair's_order": {"agree": 1, "disagree": 0}, "mean_difference": 0.6, "mean_absolute_difference_as_percent_of_the_mean_size": 5.9, "mean_absolute_difference_in_changes_between_members_as_percent_of_their_mean_size": 23.7}, "ωB97M-V in C-PCM against ωB97M-V": {"on_each_member's_sign": {"agree": 2, "disagree": 0}, "on_each_pair's_order": {"agree": 1, "disagree": 0}, "mean_difference": -6.65, "mean_absolute_difference_as_percent_of_the_mean_size": 10.9, "mean_absolute_difference_in_changes_between_members_as_percent_of_their_mean_size": 12.2}}}, {"quantity": "the path's highest free energy above the separate reactants at 25 °C, in kJ/mol", "methods_and_checks": ["Each cluster is a free molecule, whose name gives the bond that breaks after a dash, or as atoms 1 and 2 of its SMILES, and one step's rate isn't a film's etch rate. The functionals' values are def2-TZVPD single points by PySCF 2.15.1, in SMD water unless another continuum is named, on B3LYP-D4's structures, which a learned potential proposed, and with B3LYP-D4's vibrations. Any CCSD(T) is Psi4 1.11's DLPNO, with MP2's correction to the basis limit and ωB97M-V's solvation. The separate reactants are the cluster alone, and the etchant with its waters, each at 1 mol/L but for water, which is pure. Every method's barrier is along the path whose top is the lowest found by ωB97M-V, though it may start from a minimum beside that path, and every method's highest free energy is on that same path, which needn't be the lowest by the other methods. These calculations missed their check against measurements. ωB97M-V's barriers are 13 kJ/mol (17%) off on average for molecules in water, and order 49 of 53 clearly different pairs rightly, but its differences are about as far off as the measured ones are large. Against films' etch rates it's 27 kJ/mol (30%) off for Si, Ge and their compounds, and 44 (54%) too low for metals' oxides. It orders only 24 of 35 clear pairs of films rightly, and wrongly makes nitride faster than silica in dilute HF, and Ge slower than Si in H₂O₂."], "members": [{"member": "Si(OH)₃–NHSiH₃", "ωB97M-V": 76.2, "PBE0-D3(BJ)": 70.4, "r²SCAN-D4": 57.6, "LC-ωPBE-D3(BJ)": 80.4, "ωB97M-V in C-PCM": 67.7}, {"member": "SiF₃–NHSiH₃", "ωB97M-V": 39.2, "PBE0-D3(BJ)": 39.2, "r²SCAN-D4": 33.5, "LC-ωPBE-D3(BJ)": 42.8, "CCSD(T)": 43.5, "ωB97M-V in C-PCM": 38.9}], "agreement": {"margin": 4.0, "all methods": {"on_each_member's_sign": {"agree": 2, "disagree": 0}, "on_each_pair's_order": {"agree": 1, "disagree": 0}}, "PBE0-D3(BJ) against ωB97M-V": {"on_each_member's_sign": {"agree": 2, "disagree": 0}, "on_each_pair's_order": {"agree": 1, "disagree": 0}, "mean_difference": -2.9, "mean_absolute_difference_as_percent_of_the_mean_size": 5.0, "mean_absolute_difference_in_changes_between_members_as_percent_of_their_mean_size": 15.7}, "r²SCAN-D4 against ωB97M-V": {"on_each_member's_sign": {"agree": 2, "disagree": 0}, "on_each_pair's_order": {"agree": 1, "disagree": 0}, "mean_difference": -12.2, "mean_absolute_difference_as_percent_of_the_mean_size": 21.1, "mean_absolute_difference_in_changes_between_members_as_percent_of_their_mean_size": 34.9}, "LC-ωPBE-D3(BJ) against ωB97M-V": {"on_each_member's_sign": {"agree": 2, "disagree": 0}, "on_each_pair's_order": {"agree": 1, "disagree": 0}, "mean_difference": 3.9, "mean_absolute_difference_as_percent_of_the_mean_size": 6.8, "mean_absolute_difference_in_changes_between_members_as_percent_of_their_mean_size": 1.6}, "ωB97M-V in C-PCM against ωB97M-V": {"on_each_member's_sign": {"agree": 2, "disagree": 0}, "on_each_pair's_order": {"agree": 1, "disagree": 0}, "mean_difference": -4.4, "mean_absolute_difference_as_percent_of_the_mean_size": 7.6, "mean_absolute_difference_in_changes_between_members_as_percent_of_their_mean_size": 22.2}}}]}